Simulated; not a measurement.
{"material": "perovskite CaTiO₃ with 7 Zr for Ti in 8 formula units, with its cations in a quasi-random order, stress-free", "wanted": "its energy against competing phases", "series": ["perovskite ATiO₃ with 7 Zr for Ti in 8 formula units, with its cations in a quasi-random order, stress-free: A changes", "perovskite CaTiO₃ with n times 1 Zr for Ti, with its cations in a quasi-random order, stress-free: the share changes", "perovskite CaTiO₃ with 7 M for Ti in 8 formula units, with its cations in a quasi-random order, stress-free: M changes"], "method": "Plane-wave PAW DFT in VASP 6.6.1 (a patched build, r10), at 0 K and without spin, in a neutral periodic cell, Ca₈TiZr₇O₂₄. It has a cutoff of 600 eV, mostly the GW potentials, a correction for Pulay stress, and 8 k-points, moved a quarter of a step off Γ. Its cations' order is the one in that cell whose pair correlations are nearest to a random alloy's. The learned potential PET-MAD searched for distortions from 34 shaken starts, and PBEsol relaxed its lowest minimum. Each functional relaxed the atoms and the lattice itself, and went on downhill wherever a vibration at Γ was unstable, alone or with a strain, whose stiffness was taken from the learned potential. So only distortions with this cell's period were tried. Each other phase has its own search and relaxations, in a cell and on a k-mesh of its own. HSE06's energies are for the r²SCAN+rVV10 structures, as PBEsol's on a fine k-mesh plus the hybrid's change from it on a coarse one.", "definitions": "A formula unit is that of the undoped host, CaTiO₃, with its share of any added or missing atoms. Energies have no zero-point or thermal part, and no surfaces. A cell's framework is the bonds of the cations on Ti's sites, up to 1.3 times each one's mean length. The cell counts as its phase while it keeps most of the ideal framework's bonds, gains few others, and keeps roughly its shape, so it may be tilted, distorted, or rebuilt around a dopant. Coordinations are Hoppe's effective ones. Other compounds of these elements, which weren't tried, may lie lower.", "known_errors": ["These energies have no check against measurements for such oxides.", "In four cases, finer k-meshes moved these energies by up to 1.5 meV per formula unit (6% of that difference), and HSE06's by up to 4 meV (1% of that one).", "A doped cell is one arrangement, and not an average over them. So the arrangement, and the cell's shape, can decide the sign of a change, and of a trend with the share.", "The learned potential slightly favours polar forms. Of the first 135 cells that were searched again from another seed, two ended lower, by 1 and 4 meV per formula unit. "], "a_formula_unit_could_split_into": {"perovskite CaTiO₃": 0.125, "perovskite CaZrO₃": 0.875}, "its energy over the compounds into which it could split, in meV per formula unit": {"r²SCAN+rVV10": 41.0, "PBEsol": 37.5, "LDA": 40.1, "HSE06": 40.0, "methods_agree_on_the_sign": "yes"}, "each_phase_in_r²SCAN+rVV10": {"perovskite": {"space_group": "P-1", "a_b_c_A": [3.98, 3.981, 3.971], "volume_per_formula_unit_A3": 62.9, "mean_bond_A_and_coordination": {"Ca": [2.44, 6.4], "Zr": [2.093, 6.0], "Ti": [1.992, 6.0]}, "framework's_bonds": {"ideal": 48, "lost": 0, "new": 0}, "largest_shift_from_an_ideal_site_A": 0.69, "HSE06_gap_eV": 4.93}, "perovskite CaTiO₃": {"space_group": "Pnma", "a_b_c_A": [3.813, 3.813, 3.802], "volume_per_formula_unit_A3": 55.25, "mean_bond_A_and_coordination": {"Ca": [2.462, 7.7], "Ti": [1.953, 6.0]}, "framework's_bonds": {"ideal": 24, "lost": 0, "new": 0}, "largest_shift_from_an_ideal_site_A": 0.44, "HSE06_gap_eV": 3.97}, "perovskite CaZrO₃": {"space_group": "Pnma", "a_b_c_A": [4.003, 4.003, 3.995], "volume_per_formula_unit_A3": 63.97, "mean_bond_A_and_coordination": {"Ca": [2.438, 6.3], "Zr": [2.098, 6.0]}, "framework's_bonds": {"ideal": 24, "lost": 0, "new": 0}, "largest_shift_from_an_ideal_site_A": 0.65, "HSE06_gap_eV": 5.68}}, "run_times": ["a search with the learned potential PET-MAD, 3 runs (20 to 40 atoms): 64 to 291 s each on 16 vCPUs (AMD EPYC).", "PBEsol permittivity and Born charges by perturbation theory in Quantum ESPRESSO (40 atoms): 2,452 s on 32 vCPUs (AMD EPYC).", "PBEsol forces on displaced atoms in Quantum ESPRESSO, 3 runs (40 atoms): 587 to 1,242 s each on 32 vCPUs (AMD EPYC)."]}